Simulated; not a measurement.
{"formula": "Zr5Mn4Pt", "space_group": "P4/mmm", "property": "magnetocrystalline anisotropy and orbital moments", "method": {"name": "r²SCAN with spin–orbit coupling, in the projected form, by second variation, summed by tetrahedra", "program": "dft", "known_error": "On 20 ferromagnetic metals in our tests, given their measured structures and orders, it had the measured easy direction for 16 and the anisotropy constant within a factor of two for 10, but another order can reverse its sign. r²SCAN has no unique form for spins that can tilt. On 60 random magnets with small cells, in the DFT code but with smearing, older PAW data and coarser k-meshes, the spin–orbit part in its multicollinear form, which we trust less, differed from the projected form's by a median of 21%, and had the other sign for 6. In the projected form, second variation came within 10% of self-consistent runs for 56 of the 58 of those that had both."}, "notes": ["With so heavy an element, second variation can be a third off a self-consistent result.", "The anisotropy is for 0 K, and includes the dipolar energy. We haven't tested the orbital moments against measurements.", "The remaining notes are on the crystal's structure and ground state.", "r²SCAN can give a metal moments that are too large, or that the real one lacks, and can choose the wrong order.", "r²SCAN's large moments on Mn made several metals' volumes over 5% too large in our tests."], "structure": {"cell": {"a": 3.274, "c": 17.543}, "sites": [["Zr", "1a", 0, 0, 0], ["Zr", "2g", 0, 0, 0.2014], ["Zr", "2g", 0, 0, 0.4022], ["Mn", "2h", 0.5, 0.5, 0.0996], ["Mn", "2h", 0.5, 0.5, 0.3038], ["Pt", "1d", 0.5, 0.5, 0.5]], "relaxed_in": "r²SCAN", "starting_structure": "a guess, made by putting other elements into a known structure and scaling its cell"}, "values": {"anisotropy_constant_MJ_per_m3": 0.5, "anisotropy_energy_meV_per_magnetic_atom": 0.15, "easy_axis": "c", "direction_is_clear_of_the_k_point_error": true, "orbital_moments_μB": {"spins along c": {"Zr1": -0.029, "Zr2": -0.031, "Zr3": -0.009, "Mn1": -0.012}, "spins along a": {"Zr1": -0.025, "Zr2": -0.023, "Zr3": -0.011, "Mn1": -0.008}}}, "ground_state": {"method": "r²SCAN", "program": "dft", "energy_above_hull_meV_per_atom": 138, "magnetic_order": "antiferromagnetic"}, "notes_on_the_results": {"notes": ["In the calculated order, spins are parallel out to 6.55 Å, and opposed in all of the Mn2–Mn2 pairs at 6.88 Å and in none of the Mn1–Mn2 pairs at 7.08 Å. An element's sites are numbered as they come in the structure. The real crystal's pattern can be another.", "Spin–orbit coupling is added to the collinear state by second variation. In r²SCAN the spin moments within atomic spheres are Zr1 ±0.62, Zr2 ±0.63, Zr3 ±0.46, Mn1 ±3.61, Mn2 ±3.58 μB. The magnetic atoms are taken to be those of Mn1 and Mn2.", "The easy axis is c. Spins at right angles to it, along a, cost 0.146 meV per magnetic atom more, so K = 0.50 MJ/m³, to within about 0.02 from the k-points and how they are summed.", "In meV per magnetic atom, the energy along a less that along c is made of +0.212 from spin–orbit coupling in second variation with smearing, +0.014 from removing the smearing and −0.081 from the dipolar fields between the atoms (without a sample's shape). Half the change in each element's spin–orbit energy is Zr +0.143, Mn +0.025, Pt +0.039. That splits what two elements cause together equally between them, and would add up to the first part if second order were exact.", "Orbital moments are means over a site's atoms, projected on orthogonalised (Löwdin) atomic orbitals, in second variation, and positive where parallel to the atom's spin.", "The dipolar part is summed over the spin density of the run without spin–orbit coupling. It leaves out each atom's field on itself, taking an atom to be all the points that lie nearest to it. With touching spheres as the atoms, it would be −0.080 meV per magnetic atom, in place of −0.081.", "In its projected form, r²SCAN sees the spin density only along the direction that is being tested, so a tilt of the spins away from that direction has no exchange field.", "The finest k-mesh has 1,296 points. The directions' energies are summed on it by tetrahedra, which have no smearing but converge more slowly with the k-mesh. The density, the spin and orbital moments and the elements' shares have a Gaussian smearing of 0.1 eV. The PAW data and the cutoff, of 627 eV, are the defaults of the DFT code."]}, "run_times": {"this_property": ["r²SCAN single point (20 atoms, 162 k-points, spin-polarised): 95 s on 8 vCPUs (Intel Xeon).", "NumPy and SciPy, dipolar sum over the spin density: 20 s on 8 vCPUs (Intel Xeon).", "r²SCAN single point with force-theorem magnetic anisotropy, continued from the converged state, 2 runs (20 atoms, 162 k-points, spin-polarised): 3.6 min and 11 min (1,296-point k-mesh for the non-self-consistent bands) on 8 vCPUs (Intel Xeon).", "Together these used 2.2 vCPU-hours."]}}